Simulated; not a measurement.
{"series": "Diffusion of Cl along grain boundaries of Mo (bcc)", "what_changes": "the boundary", "about": "These values are gathered from the members' own records, and the series may have further members that aren't given here. A pair of members is compared in the methods that have both. The methods disagree on it if two put it in opposite orders, each by more than any stated margin, and it's otherwise too close to tell if one is within that margin. Signs are counted likewise. A percentage is null where the mean size is within the margin. Agreement between methods doesn't show that they're right.", "quantities": [{"quantity": "activation energy in the easiest direction, in eV", "methods_and_checks": ["r²SCAN forms and saddles in the DFT code, from a learned potential's search, with the other methods as single points on those structures, scaled to their own lattices. They're at 0 K, with one defect in a small periodic cell. Each activation energy counts from the lowest state in its own cell, so a boundary that binds the mover can have a higher one than the crystal and still carry more. H, B, C, N and O were made to travel only as interstitials. This sort missed its lab check, of activation energies in metals. Differences between guests in one metal were off by 0.41 eV, or 148% of their measured size. Differences between metals' self-diffusion were off by 0.50 eV, or 54% of their measured size. Most guests' measurements are of the triple product, which includes segregation, and were compared with the route's top over the guest in the perfect crystal. The median of three of our higher-energy boundaries stood for a polycrystal. Each was taken in its easiest direction, though a real polycrystal needs the harder ones too."], "members": [{"member": "Σ3 (112)[1-10] symmetric tilt boundary", "r²SCAN": 2.45, "PBEsol": 2.47, "RPBE": 2.44}, {"member": "Σ3 (110) twist boundary", "note": "For Cl as an interstitial, or on a site beside an interstitial Mo atom, at the boundary: at its highest point along [1-12] the two sides have sheared by 0.4 Å, which one defect couldn't do to a wide boundary, so that barrier may depend on the cell's width.", "r²SCAN": 2.57, "PBEsol": 2.67, "RPBE": 2.56}, {"member": "Σ5 (310)[001] symmetric tilt boundary", "r²SCAN": 1.18, "PBEsol": 0.99, "RPBE": 1.07}, {"member": "Σ13 (431)[-111] symmetric tilt boundary", "r²SCAN": 0.8, "PBEsol": 0.76, "RPBE": 0.75}, {"member": "Σ13 (510)[001] symmetric tilt boundary", "r²SCAN": 1.31, "PBEsol": 1.25, "RPBE": 1.26}, {"member": "Σ7 (321)[-111] symmetric tilt boundary", "r²SCAN": 0.65, "PBEsol": 0.63, "RPBE": 0.58}, {"member": "Σ3 (111)[1-10] symmetric tilt boundary", "r²SCAN": 1.43, "PBEsol": 1.66, "RPBE": 1.4}, {"member": "Σ11 (113)[1-10] symmetric tilt boundary", "r²SCAN": 0.94, "PBEsol": 0.95, "RPBE": 0.87}, {"member": "Σ17 (530)[001] symmetric tilt boundary", "r²SCAN": 1.55, "PBEsol": 1.49, "RPBE": 1.47}, {"member": "Σ9 (114)[1-10] symmetric tilt boundary", "r²SCAN": 1.31, "PBEsol": 1.23, "RPBE": 1.23}, {"member": "Σ19 (116)[1-10] symmetric tilt boundary", "r²SCAN": 1.26, "PBEsol": 1.28, "RPBE": 1.18}, {"member": "Σ5 (210)[001] symmetric tilt boundary", "note": "For Cl in place of Mo, with one Mo vacancy, at the boundary: in this narrow cell it can travel through its periodic image, by a closed row of displaced atoms or by leaving a part of itself behind, which is no lone defect's route. Such forms, and the hops whose proposed paths do so, were set aside. For Cl as an interstitial, or on a site beside an interstitial Mo atom, at the boundary: in this narrow cell it can travel through its periodic image, by a closed row of displaced atoms or by leaving a part of itself behind, which is no lone defect's route. Such forms, and the hops whose proposed paths do so, were set aside. ", "r²SCAN": 1.42, "PBEsol": 1.36, "RPBE": 1.31}, {"member": "Σ9 (221)[1-10] symmetric tilt boundary", "r²SCAN": 1.94, "PBEsol": 1.95, "RPBE": 1.83}, {"member": "Σ5 (001) twist boundary", "r²SCAN": 1.45, "PBEsol": 1.47, "RPBE": 1.3}], "agreement": {"margin": 0.05, "all methods": {"on_each_member's_sign": {"agree": 14, "disagree": 0}, "on_each_pair's_order": {"agree": 80, "disagree": 1, "too_close_to_tell": 10}}, "PBEsol against r²SCAN": {"on_each_member's_sign": {"agree": 14, "disagree": 0}, "on_each_pair's_order": {"agree": 82, "disagree": 1, "too_close_to_tell": 8}, "mean_difference": -0.00714, "mean_absolute_difference_as_percent_of_the_mean_size": 4.5, "mean_absolute_difference_in_changes_between_members_as_percent_of_their_mean_size": 16.6}, "RPBE against r²SCAN": {"on_each_member's_sign": {"agree": 14, "disagree": 0}, "on_each_pair's_order": {"agree": 83, "disagree": 0, "too_close_to_tell": 8}, "mean_difference": -0.0721, "mean_absolute_difference_as_percent_of_the_mean_size": 5.0, "mean_absolute_difference_in_changes_between_members_as_percent_of_their_mean_size": 7.6}}}, {"quantity": "segregation energy of the lowest state, in eV (negative where it's bound)", "methods_and_checks": ["r²SCAN forms and saddles in the DFT code, from a learned potential's search, with the other methods as single points on those structures, scaled to their own lattices. They're at 0 K, with one defect in a small periodic cell. Each activation energy counts from the lowest state in its own cell, so a boundary that binds the mover can have a higher one than the crystal and still carry more. H, B, C, N and O were made to travel only as interstitials. This sort missed its lab check, of activation energies in metals. Differences between guests in one metal were off by 0.41 eV, or 148% of their measured size. Differences between metals' self-diffusion were off by 0.50 eV, or 54% of their measured size. Most guests' measurements are of the triple product, which includes segregation, and were compared with the route's top over the guest in the perfect crystal. The median of three of our higher-energy boundaries stood for a polycrystal. Each was taken in its easiest direction, though a real polycrystal needs the harder ones too."], "members": [{"member": "Σ3 (112)[1-10] symmetric tilt boundary", "r²SCAN": -0.63, "PBEsol": -0.5, "RPBE": -0.55}, {"member": "Σ3 (110) twist boundary", "note": "For Cl as an interstitial, or on a site beside an interstitial Mo atom, at the boundary: at its highest point along [1-12] the two sides have sheared by 0.4 Å, which one defect couldn't do to a wide boundary, so that barrier may depend on the cell's width.", "r²SCAN": -0.61, "PBEsol": -0.5, "RPBE": -0.53}, {"member": "Σ5 (310)[001] symmetric tilt boundary", "r²SCAN": -1.8, "PBEsol": -1.55, "RPBE": -1.55}, {"member": "Σ13 (431)[-111] symmetric tilt boundary", "r²SCAN": -1.74, "PBEsol": -1.5, "RPBE": -1.4}, {"member": "Σ13 (510)[001] symmetric tilt boundary", "r²SCAN": -2.56, "PBEsol": -2.24, "RPBE": -2.27}, {"member": "Σ7 (321)[-111] symmetric tilt boundary", "r²SCAN": -2.2, "PBEsol": -1.95, "RPBE": -1.86}, {"member": "Σ3 (111)[1-10] symmetric tilt boundary", "r²SCAN": -1.93, "PBEsol": -1.72, "RPBE": -1.62}, {"member": "Σ11 (113)[1-10] symmetric tilt boundary", "r²SCAN": -2.59, "PBEsol": -2.27, "RPBE": -2.2}, {"member": "Σ17 (530)[001] symmetric tilt boundary", "r²SCAN": -2.04, "PBEsol": -1.7, "RPBE": -1.76}, {"member": "Σ9 (114)[1-10] symmetric tilt boundary", "r²SCAN": -2.59, "PBEsol": -2.32, "RPBE": -2.22}, {"member": "Σ19 (116)[1-10] symmetric tilt boundary", "r²SCAN": -3.2, "PBEsol": -2.92, "RPBE": -2.78}, {"member": "Σ5 (210)[001] symmetric tilt boundary", "note": "For Cl in place of Mo, with one Mo vacancy, at the boundary: in this narrow cell it can travel through its periodic image, by a closed row of displaced atoms or by leaving a part of itself behind, which is no lone defect's route. Such forms, and the hops whose proposed paths do so, were set aside. For Cl as an interstitial, or on a site beside an interstitial Mo atom, at the boundary: in this narrow cell it can travel through its periodic image, by a closed row of displaced atoms or by leaving a part of itself behind, which is no lone defect's route. Such forms, and the hops whose proposed paths do so, were set aside. ", "r²SCAN": -2.73, "PBEsol": -2.37, "RPBE": -2.36}, {"member": "Σ9 (221)[1-10] symmetric tilt boundary", "r²SCAN": -2.41, "PBEsol": -2.07, "RPBE": -2.11}, {"member": "Σ5 (001) twist boundary", "r²SCAN": -2.17, "PBEsol": -1.88, "RPBE": -1.79}], "agreement": {"margin": 0.05, "all methods": {"on_each_member's_sign": {"agree": 14, "disagree": 0}, "on_each_pair's_order": {"agree": 82, "disagree": 0, "too_close_to_tell": 9}}, "PBEsol against r²SCAN": {"on_each_member's_sign": {"agree": 14, "disagree": 0}, "on_each_pair's_order": {"agree": 83, "disagree": 0, "too_close_to_tell": 8}, "mean_difference": 0.265, "mean_absolute_difference_as_percent_of_the_mean_size": 12.7, "mean_absolute_difference_in_changes_between_members_as_percent_of_their_mean_size": 10.5}, "RPBE against r²SCAN": {"on_each_member's_sign": {"agree": 14, "disagree": 0}, "on_each_pair's_order": {"agree": 85, "disagree": 0, "too_close_to_tell": 6}, "mean_difference": 0.3, "mean_absolute_difference_as_percent_of_the_mean_size": 14.4, "mean_absolute_difference_in_changes_between_members_as_percent_of_their_mean_size": 13.7}}}, {"quantity": "activation energy in the easiest direction less the perfect crystal's, in eV", "methods_and_checks": ["r²SCAN forms and saddles in the DFT code, from a learned potential's search, with the other methods as single points on those structures, scaled to their own lattices. They're at 0 K, with one defect in a small periodic cell. Each activation energy counts from the lowest state in its own cell, so a boundary that binds the mover can have a higher one than the crystal and still carry more. H, B, C, N and O were made to travel only as interstitials. This sort missed its lab check, of activation energies in metals. Differences between guests in one metal were off by 0.41 eV, or 148% of their measured size. Differences between metals' self-diffusion were off by 0.50 eV, or 54% of their measured size. Most guests' measurements are of the triple product, which includes segregation, and were compared with the route's top over the guest in the perfect crystal. The median of three of our higher-energy boundaries stood for a polycrystal. Each was taken in its easiest direction, though a real polycrystal needs the harder ones too."], "members": [{"member": "Σ3 (112)[1-10] symmetric tilt boundary", "r²SCAN": -0.62, "PBEsol": -0.69, "RPBE": -0.56}, {"member": "Σ3 (110) twist boundary", "note": "For Cl as an interstitial, or on a site beside an interstitial Mo atom, at the boundary: at its highest point along [1-12] the two sides have sheared by 0.4 Å, which one defect couldn't do to a wide boundary, so that barrier may depend on the cell's width.", "r²SCAN": -0.49, "PBEsol": -0.5, "RPBE": -0.43}, {"member": "Σ5 (310)[001] symmetric tilt boundary", "r²SCAN": -1.89, "PBEsol": -2.18, "RPBE": -1.92}, {"member": "Σ13 (431)[-111] symmetric tilt boundary", "r²SCAN": -2.27, "PBEsol": -2.41, "RPBE": -2.25}, {"member": "Σ13 (510)[001] symmetric tilt boundary", "r²SCAN": -1.75, "PBEsol": -1.91, "RPBE": -1.73}, {"member": "Σ7 (321)[-111] symmetric tilt boundary", "r²SCAN": -2.42, "PBEsol": -2.54, "RPBE": -2.42}, {"member": "Σ3 (111)[1-10] symmetric tilt boundary", "r²SCAN": -1.64, "PBEsol": -1.5, "RPBE": -1.59}, {"member": "Σ11 (113)[1-10] symmetric tilt boundary", "r²SCAN": -2.13, "PBEsol": -2.22, "RPBE": -2.12}, {"member": "Σ17 (530)[001] symmetric tilt boundary", "r²SCAN": -1.52, "PBEsol": -1.67, "RPBE": -1.52}, {"member": "Σ9 (114)[1-10] symmetric tilt boundary", "r²SCAN": -1.76, "PBEsol": -1.93, "RPBE": -1.77}, {"member": "Σ19 (116)[1-10] symmetric tilt boundary", "r²SCAN": -1.81, "PBEsol": -1.88, "RPBE": -1.82}, {"member": "Σ5 (210)[001] symmetric tilt boundary", "note": "For Cl in place of Mo, with one Mo vacancy, at the boundary: in this narrow cell it can travel through its periodic image, by a closed row of displaced atoms or by leaving a part of itself behind, which is no lone defect's route. Such forms, and the hops whose proposed paths do so, were set aside. For Cl as an interstitial, or on a site beside an interstitial Mo atom, at the boundary: in this narrow cell it can travel through its periodic image, by a closed row of displaced atoms or by leaving a part of itself behind, which is no lone defect's route. Such forms, and the hops whose proposed paths do so, were set aside. ", "r²SCAN": -1.64, "PBEsol": -1.8, "RPBE": -1.69}, {"member": "Σ9 (221)[1-10] symmetric tilt boundary", "r²SCAN": -1.13, "PBEsol": -1.22, "RPBE": -1.17}, {"member": "Σ5 (001) twist boundary", "r²SCAN": -1.62, "PBEsol": -1.69, "RPBE": -1.7}], "agreement": {"margin": 0.05, "all methods": {"on_each_member's_sign": {"agree": 14, "disagree": 0}, "on_each_pair's_order": {"agree": 80, "disagree": 1, "too_close_to_tell": 10}}, "PBEsol against r²SCAN": {"on_each_member's_sign": {"agree": 14, "disagree": 0}, "on_each_pair's_order": {"agree": 82, "disagree": 1, "too_close_to_tell": 8}, "mean_difference": -0.104, "mean_absolute_difference_as_percent_of_the_mean_size": 7.6, "mean_absolute_difference_in_changes_between_members_as_percent_of_their_mean_size": 16.7}, "RPBE against r²SCAN": {"on_each_member's_sign": {"agree": 14, "disagree": 0}, "on_each_pair's_order": {"agree": 84, "disagree": 0, "too_close_to_tell": 7}, "mean_difference": 0.0, "mean_absolute_difference_as_percent_of_the_mean_size": 1.9, "mean_absolute_difference_in_changes_between_members_as_percent_of_their_mean_size": 7.8}}}, {"quantity": "activation energy of that mover's dilute flux in the easiest direction less the perfect crystal's, in eV (with the segregation energy counted)", "methods_and_checks": ["r²SCAN forms and saddles in the DFT code, from a learned potential's search, with the other methods as single points on those structures, scaled to their own lattices. They're at 0 K, with one defect in a small periodic cell. Each activation energy counts from the lowest state in its own cell, so a boundary that binds the mover can have a higher one than the crystal and still carry more. H, B, C, N and O were made to travel only as interstitials. This sort missed its lab check, of activation energies in metals. Differences between guests in one metal were off by 0.41 eV, or 148% of their measured size. Differences between metals' self-diffusion were off by 0.50 eV, or 54% of their measured size. Most guests' measurements are of the triple product, which includes segregation, and were compared with the route's top over the guest in the perfect crystal. The median of three of our higher-energy boundaries stood for a polycrystal. Each was taken in its easiest direction, though a real polycrystal needs the harder ones too."], "members": [{"member": "Σ3 (112)[1-10] symmetric tilt boundary", "r²SCAN": -1.25, "PBEsol": -1.19, "RPBE": -1.11}, {"member": "Σ3 (110) twist boundary", "note": "For Cl as an interstitial, or on a site beside an interstitial Mo atom, at the boundary: at its highest point along [1-12] the two sides have sheared by 0.4 Å, which one defect couldn't do to a wide boundary, so that barrier may depend on the cell's width.", "r²SCAN": -1.11, "PBEsol": -1.0, "RPBE": -0.96}, {"member": "Σ5 (310)[001] symmetric tilt boundary", "r²SCAN": -3.69, "PBEsol": -3.73, "RPBE": -3.47}, {"member": "Σ13 (431)[-111] symmetric tilt boundary", "r²SCAN": -4.01, "PBEsol": -3.91, "RPBE": -3.65}, {"member": "Σ13 (510)[001] symmetric tilt boundary", "r²SCAN": -4.32, "PBEsol": -4.15, "RPBE": -4.0}, {"member": "Σ7 (321)[-111] symmetric tilt boundary", "r²SCAN": -4.63, "PBEsol": -4.49, "RPBE": -4.27}, {"member": "Σ3 (111)[1-10] symmetric tilt boundary", "r²SCAN": -3.56, "PBEsol": -3.22, "RPBE": -3.21}, {"member": "Σ11 (113)[1-10] symmetric tilt boundary", "r²SCAN": -4.72, "PBEsol": -4.49, "RPBE": -4.33}, {"member": "Σ17 (530)[001] symmetric tilt boundary", "r²SCAN": -3.56, "PBEsol": -3.37, "RPBE": -3.29}, {"member": "Σ9 (114)[1-10] symmetric tilt boundary", "r²SCAN": -4.35, "PBEsol": -4.25, "RPBE": -3.99}, {"member": "Σ19 (116)[1-10] symmetric tilt boundary", "r²SCAN": -5.01, "PBEsol": -4.8, "RPBE": -4.6}, {"member": "Σ5 (210)[001] symmetric tilt boundary", "note": "For Cl in place of Mo, with one Mo vacancy, at the boundary: in this narrow cell it can travel through its periodic image, by a closed row of displaced atoms or by leaving a part of itself behind, which is no lone defect's route. Such forms, and the hops whose proposed paths do so, were set aside. For Cl as an interstitial, or on a site beside an interstitial Mo atom, at the boundary: in this narrow cell it can travel through its periodic image, by a closed row of displaced atoms or by leaving a part of itself behind, which is no lone defect's route. Such forms, and the hops whose proposed paths do so, were set aside. ", "r²SCAN": -4.37, "PBEsol": -4.17, "RPBE": -4.05}, {"member": "Σ9 (221)[1-10] symmetric tilt boundary", "r²SCAN": -3.54, "PBEsol": -3.28, "RPBE": -3.28}, {"member": "Σ5 (001) twist boundary", "r²SCAN": -3.79, "PBEsol": -3.58, "RPBE": -3.49}], "agreement": {"margin": 0.05, "all methods": {"on_each_member's_sign": {"agree": 14, "disagree": 0}, "on_each_pair's_order": {"agree": 83, "disagree": 2, "too_close_to_tell": 6}}, "PBEsol against r²SCAN": {"on_each_member's_sign": {"agree": 14, "disagree": 0}, "on_each_pair's_order": {"agree": 83, "disagree": 1, "too_close_to_tell": 7}, "mean_difference": 0.163, "mean_absolute_difference_as_percent_of_the_mean_size": 4.5, "mean_absolute_difference_in_changes_between_members_as_percent_of_their_mean_size": 8.9}, "RPBE against r²SCAN": {"on_each_member's_sign": {"agree": 14, "disagree": 0}, "on_each_pair's_order": {"agree": 84, "disagree": 0, "too_close_to_tell": 7}, "mean_difference": 0.301, "mean_absolute_difference_as_percent_of_the_mean_size": 8.1, "mean_absolute_difference_in_changes_between_members_as_percent_of_their_mean_size": 7.9}}}]}